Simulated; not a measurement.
{"material": "Pm-3m VTc(111) on C2/c LuNbO₄(010)", "family": "metals on semiconductors and insulators", "design": {"substrate": "LuNbO4", "film": "VTc", "fit": 1}, "method": "One abrupt interface between two stoichiometric slabs in vacuum, at 0 K, with the film strained to the substrate. Indices are on the axes of each space group's standard setting. Each crystal was relaxed beforehand in r²SCAN+rVV10 in VASP. The learned potential PET-MAD ranked its faces and endings, and with D3 chose the arrangement, and but for magnetic metals and some other magnets set the film's thinning and inner displacements and each slab's far face, which DFT holds as they are. r²SCAN+rVV10 in our DFT code (PAW, 480 eV, dipole correction) relaxed up to 6 Å on each side of the interface, and the same atoms of each slab alone, for up to three pairs of endings. The values are those of the pair with the highest work of separation less the cost of its two cuts, which is the potential's less what the bare slabs gain in DFT. Band edges are those of the unstrained bulk crystals in HSE06, plus any spin–orbit shift from r²SCAN in VASP, lined up by the atoms' potentials in each slab's middle, and followed to the interface along any field there.", "check_against_measurements": {"summary": "The barriers were compared with published measurements on 249 pairs, whatever face was measured and with a pair's two barriers related by its measured gap, and were 0.45 eV off for electrons and 0.53 for holes (root mean square), with the largest misses on wide gaps. Their differences between two substrates under one metal beat predicting none, though for electrons only narrowly without the gaps of over 5 eV, but those between two metals on one substrate didn't: they were 0.44 eV off against 0.38, though 70% of those measured at 0.2 eV or more had the right sign. The works were compared with those of 62 pairs, mostly from liquid drops on ceramics or glass and then raised by 28% (the median by which the solid metals' calculated surface energies exceed their liquids' measured surface tensions), and were 0.76 J/m² too high on average, most of all on nitrides, SiC and diamond, and their differences were worse than predicting none (1.04 against 0.54 J/m²). The dipole is unchecked. Where two metals' barriers were calculated to differ by 0.65 eV or more, the measured difference was typically a third of that, so a ranking of metals is the calculation's, and may not hold in real contacts. The 25 electron barriers that were calculated at 0.6 eV or less, with 1.5 eV or more for holes, were 0.5 eV too low on average. About a fifth of the library was added after this comparison: most of its magnets, ordered alloys and semimetals, every crystal of over 24 atoms, and those with Pr, Nd or a noble gas. Eleven electron barriers with those metals, seven of them Cr's, were then 0.77 eV off, or 0.43 without Cr on BN, which was 2.2 eV too low. Three more were stopped unfinished.", "properties": {"electron barrier": {"bar": "missed, with an error in a change of substrate of 0.63 eV, against a bar of 0.40 and 1.31 for predicting no change", "least_change_taken_as_resolved": "0.65 eV"}, "hole barrier": {"bar": "missed, with an error in a change of substrate of 0.80 eV, against a bar of 0.40 and 1.71 for predicting no change", "least_change_taken_as_resolved": "0.8 eV"}}, "failed": {"a barrier's change between two metals on one substrate": "an error of 0.44 eV, against a bar of 0.40 and 0.38 for predicting no change", "work of separation": "an error in a change of 1.04 J/m², against a bar of 0.45 and 0.54 for predicting no change"}}, "known_limit": "Against measurements of liquid metals on crystals with a gap, this method's works of separation did worse than predicting no change. They are those of ideal, clean faces, and can be many times the measured ones, above all on diamond, SiC and nitrides. Where our DFT code holds a lanthanide's 4f shell in the core, it uses pslibrary's PAW files with an added f projector. That projector was set by agreement with VASP, so a repeat in VASP isn't wholly independent.", "warnings": ["The 4f electrons of Lu are held in the core, as for a trivalent atom, by pslibrary's PAW files with an added f projector that was set by agreement with VASP.", "Nothing tests how far the two crystals would react in time, or whether this interface could be grown. Other faces, endings or oxygen contents can give very different values."], "caution": "Some of these results are doubtful; see the notes after them.", "substrate": {"formula": "LuNbO4", "space_group": "C2/c", "lattice_lengths_A": [6.954, 10.71, 5.019], "face": "(010)", "cells_in_the_ending": 1, "outer_planes_before_relaxing": "O₂, LuNb at 1.0 Å, O₂ at 1.9 Å, O₂ at 2.6 Å", "on_the_relaxed_bare_face": "each element's outermost atom lies at a depth of 0.0 Å for O, 1.0 Å for Lu and 1.0 Å for Nb", "hse06_gap_eV": 5.2, "r2scan_rvv10_gap_without_spin_orbit_coupling_eV": 4.1, "spin_orbit_coupling_included": true, "bare_ionisation_energy_eV": 8.67, "bare_electron_affinity_eV": 3.46}, "film": {"formula": "VTc", "space_group": "Pm-3m", "lattice_lengths_A": [3.003, 3.003, 3.003], "face": "(111)", "cells_in_the_ending": 1, "outer_planes_before_relaxing": "V, Tc at 0.9 Å, V at 1.7 Å, Tc at 2.6 Å", "on_the_relaxed_bare_face": "each element's outermost atom lies at a depth of 0.0 Å for V and 0.7 Å for Tc", "note": "The lattice lengths are the unstrained crystal's, and the bare levels the strained film's.", "bare_work_function_eV": 4.0}, "fit": "5 cells of VTc(111) on 3 of LuNbO₄(010), with [1-21] along [102], in 77.6 Å² and 214 atoms; the film is strained by +1.7% and −2.3% in the plane and +0.5% along its normal", "values": {"electron_barrier_eV": 0.74, "hole_barrier_eV": 4.47, "work_of_separation_J_per_m2": 1.67, "shortest_distance_across_A": 1.83, "interface_dipole_eV": -0.2}, "standard_errors": {}, "definitions": {"electron_barrier_eV": "The substrate's conduction edge less the Fermi level.", "hole_barrier_eV": "The Fermi level less the substrate's valence edge.", "work_of_separation_J_per_m2": "The energy to part the interface into two relaxed slabs, with the film still strained.", "shortest_distance_across_A": "The shortest distance between an atom of the substrate and one of the film.", "interface_dipole_eV": "How far joining raises the film's levels against the substrate's, from where a common vacuum level puts them."}, "search": ["the learned potential PET-MAD, with D3's dispersion, relaxed 32 placings of 2 pairs of endings, and has a work of separation of 1.69 J/m² for this one", "LuNbO₄ ends, before relaxing and in one cell of its face, in O₂, LuNb at 1.0 Å, O₂ at 1.9 Å, O₂ at 2.6 Å", "VTc ends, before relaxing and in one cell of its face, in V, Tc at 0.9 Å, V at 1.7 Å, Tc at 2.6 Å"], "other_endings": ["in the same DFT with VTc ending in Tc, V at 0.9 Å, Tc at 1.7 Å, V at 2.6 Å, which ranks 0.09 J/m² behind: electron barrier 0.80 eV, hole barrier 4.40 eV, dipole −0.10 eV and work of separation 1.58 J/m², with a bare work function of 4.17 eV for VTc and V–O nearest across (its joined cell's furthest atom, of O, moved 0.74 Å)"], "bonding": "shortest distance across 1.83 Å (V–O, the film's atom first); contacts within 1.17 times their covalent radii and 0.7 Å of both atoms' shortest: V–O 7.7 per nm² at 1.83–2.14 Å, Tc–O 2.6 per nm² at 2.26–2.27 Å, Tc–Nb 2.6 per nm² at 3.13–3.20 Å, Tc–Lu 1.3 per nm² at 3.40 Å", "structure": {"cell_A": [[5.365, 5.151, 0.0], [-9.692, 5.151, 0.0], [0.0, 0.0, 48.0]], "symbols": "O O Lu Nb O O O O Nb Lu O O O O Lu Nb O O O O Nb Lu O O O O Lu Nb O O O O Nb Lu O O O O Lu Nb O O O O Nb Lu O O O O Lu Nb O O O O Nb Lu O O O O Lu Nb O O O O Nb Lu O O O O Lu Nb O O O O Nb Lu O O O O Lu Nb O O O O Nb Lu O O O O Lu Nb O O O O Nb Lu O O O O Lu Nb O O O O Nb Lu O O O O Lu Nb O O O O Nb Lu O O O O Lu Nb O O O O Nb Lu O O Tc V Tc V Tc V Tc V Tc V Tc V Tc V Tc V Tc V Tc V Tc V Tc V Tc V Tc V Tc V Tc V Tc V Tc V Tc V Tc V Tc V Tc V Tc V Tc V Tc V Tc V Tc V Tc V Tc V Tc V Tc V Tc V Tc V Tc V Tc V", "substrate_atoms": 144, "positions_from_the_learned_potential_A": [[-4.54, 9.21, 7.46], [-1.94, 6.26, 7.46], [-3.25, 7.73, 8.46], [-0.91, 5.16, 8.49], [-7.15, 3.91, 9.33], [0.31, 6.4, 9.33], [-2.25, 6.46, 10.13], [-4.24, 9.0, 10.13], [-3.42, 5.15, 10.91], [-0.73, 7.73, 11.14], [0.39, 6.01, 12.02], [-7.23, 4.29, 12.02], [-2.03, 6.86, 12.87], [-4.8, 3.44, 12.87], [-0.91, 5.15, 13.78], [-3.25, 7.73, 13.97], [-4.39, 6.43, 14.81], [-2.1, 9.02, 14.81], [-4.95, 3.87, 15.49], [-1.88, 6.43, 15.49], [-0.74, 7.73, 16.33], [-3.42, 5.15, 16.52], [-1.95, 8.59, 17.43], [-4.54, 6.86, 17.43], [-4.37, 9.43, 18.22], [-2.12, 6.02, 18.22], [-3.25, 7.73, 19.13], [-0.91, 5.15, 19.33], [-7.07, 3.86, 20.16], [0.24, 6.44, 20.16], [-2.27, 6.44, 20.85], [-4.22, 9.01, 20.85], [-3.42, 5.15, 21.68], [-0.74, 7.73, 21.88], [0.39, 6.02, 22.79], [-7.23, 4.28, 22.79], [-2.06, 6.87, 23.59], [-4.78, 3.42, 23.6], [-5.91, 5.13, 24.45], [-3.29, 7.66, 24.73], [-4.41, 6.35, 25.48], [-2.01, 8.93, 25.58], [-4.89, 3.79, 26.2], [-1.98, 6.39, 26.19], [-0.74, 7.66, 26.9], [-3.4, 5.06, 27.17], [-1.75, 8.54, 28.31], [-5.21, 6.03, 27.87], [0.13, 4.06, 7.46], [-6.96, 6.26, 7.46], [1.42, 2.58, 8.46], [-5.93, 5.16, 8.49], [2.89, 3.91, 9.33], [-4.7, 6.4, 9.33], [-7.27, 6.46, 10.13], [0.43, 3.85, 10.13], [-8.44, 5.15, 10.91], [-5.75, 7.73, 11.14], [-4.63, 6.01, 12.02], [2.81, 4.29, 12.02], [-7.05, 6.86, 12.87], [-4.46, 8.59, 12.87], [-5.93, 5.15, 13.78], [1.43, 2.58, 13.97], [0.28, 1.28, 14.81], [2.57, 3.87, 14.81], [-4.61, 9.02, 15.49], [-6.9, 6.43, 15.49], [-5.75, 7.73, 16.33], [-8.44, 5.15, 16.52], [2.73, 3.44, 17.43], [0.13, 1.71, 17.43], [0.3, 4.28, 18.22], [-7.14, 6.02, 18.22], [1.43, 2.58, 19.13], [-5.93, 5.15, 19.33], [2.96, 3.86, 20.16], [-4.78, 6.44, 20.16], [-7.29, 6.44, 20.85], [0.45, 3.86, 20.85], [-8.44, 5.15, 21.68], [-5.75, 7.73, 21.88], [-4.63, 6.02, 22.79], [2.81, 4.28, 22.79], [-7.07, 6.87, 23.65], [-4.48, 8.6, 23.71], [4.08, 5.19, 24.48], [1.47, 2.53, 24.82], [0.22, 1.26, 25.67], [2.66, 3.83, 25.66], [-4.46, 8.81, 26.53], [-7.06, 6.53, 26.28], [-5.86, 7.77, 27.25], [-8.25, 5.02, 27.22], [2.56, 3.65, 28.31], [-0.15, 0.95, 28.29], [-4.89, 4.06, 7.46], [3.07, 6.26, 7.46], [-3.59, 2.58, 8.46], [4.11, 5.16, 8.49], [-2.13, 3.91, 9.33], [-0.03, 1.25, 9.33], [2.77, 6.46, 10.13], [-4.59, 3.85, 10.13], [1.6, 5.15, 10.91], [-1.08, 2.58, 11.14], [0.05, 0.86, 12.02], [-2.21, 4.29, 12.02], [-2.38, 1.71, 12.87], [0.22, 3.44, 12.87], [4.11, 5.15, 13.78], [-3.59, 2.58, 13.97], [0.63, 6.43, 14.81], [-2.44, 3.87, 14.81], [0.07, 3.87, 15.49], [-2.23, 1.28, 15.49], [-1.08, 2.58, 16.33], [1.6, 5.15, 16.52], [-2.29, 3.44, 17.43], [0.48, 6.86, 17.43], [-4.72, 4.28, 18.22], [2.9, 6.02, 18.22], [-3.59, 2.58, 19.13], [4.11, 5.15, 19.33], [-2.06, 3.86, 20.16], [-0.11, 1.29, 20.16], [2.75, 6.44, 20.85], [-4.57, 3.86, 20.85], [1.6, 5.15, 21.68], [-1.08, 2.58, 21.88], [0.04, 0.87, 22.79], [-2.21, 4.28, 22.79], [-2.39, 1.7, 23.58], [0.22, 3.42, 23.77], [-0.94, 5.15, 24.43], [-3.55, 2.59, 24.7], [0.55, 6.45, 25.58], [-2.39, 3.86, 25.46], [0.11, 3.77, 26.58], [-2.25, 1.23, 26.2], [-0.99, 2.36, 27.23], [1.56, 5.29, 27.2], [-2.7, 3.08, 27.85], [0.07, 6.58, 28.3], [-7.44, 4.22, 40.54], [-1.55, 6.97, 39.82], [-5.12, 3.54, 39.03], [-7.41, 4.23, 38.19], [-1.53, 6.98, 37.3], [-5.09, 3.54, 36.44], [-7.38, 4.23, 35.58], [-1.49, 6.98, 34.73], [-5.07, 3.54, 33.85], [-7.35, 4.22, 33.02], [-1.43, 7.01, 32.1], [-5.02, 3.56, 31.28], [-7.35, 4.26, 30.34], [-1.43, 7.01, 29.65], [-0.55, 2.16, 40.54], [-4.35, 10.06, 39.82], [-7.92, 6.63, 39.03], [-0.52, 2.17, 38.19], [-4.33, 10.07, 37.3], [-7.9, 6.63, 36.44], [-0.49, 2.17, 35.58], [-4.3, 10.07, 34.73], [-7.88, 6.63, 33.84], [-0.47, 2.18, 33.02], [-4.28, 10.07, 32.13], [-7.83, 6.59, 31.25], [-0.48, 2.22, 30.36], [-4.35, 10.06, 29.78], [-6.16, 8.35, 40.54], [-5.63, 5.94, 39.82], [-3.84, 7.66, 39.03], [-6.13, 8.35, 38.19], [-5.61, 5.95, 37.3], [-3.81, 7.66, 36.44], [-6.1, 8.35, 35.58], [-5.58, 5.95, 34.73], [-3.77, 7.66, 33.84], [-6.06, 8.34, 33.02], [-5.57, 5.94, 32.17], [-3.78, 7.64, 31.25], [-6.0, 8.29, 30.36], [-5.43, 5.93, 29.66], [-3.35, 5.25, 40.54], [-2.83, 2.85, 39.82], [-1.03, 4.57, 39.03], [-3.32, 5.26, 38.19], [-2.81, 2.86, 37.3], [-1.01, 4.57, 36.44], [-3.29, 5.26, 35.58], [-2.78, 2.85, 34.72], [-0.97, 4.58, 33.84], [-3.25, 5.27, 33.04], [-2.76, 2.84, 32.17], [-0.98, 4.56, 31.24], [-3.2, 5.29, 30.47], [-2.76, 2.96, 29.66], [0.73, 6.28, 40.54], [1.26, 3.88, 39.82], [3.05, 5.6, 39.03], [0.76, 6.29, 38.19], [1.28, 3.89, 37.3], [3.08, 5.6, 36.44], [0.79, 6.29, 35.58], [1.31, 3.88, 34.73], [3.11, 5.59, 33.84], [0.82, 6.29, 33.02], [1.35, 3.87, 32.12], [3.09, 5.62, 31.27], [0.87, 6.25, 30.35], [1.32, 3.82, 29.78]], "relaxed_positions_A": [[-4.54, 9.21, 7.46], [-1.94, 6.26, 7.46], [-3.25, 7.73, 8.46], [-0.91, 5.16, 8.49], [-7.15, 3.91, 9.33], [0.31, 6.4, 9.33], [-2.25, 6.46, 10.13], [-4.24, 9.0, 10.13], [-3.42, 5.15, 10.91], [-0.73, 7.73, 11.14], [0.39, 6.01, 12.02], [-7.23, 4.29, 12.02], [-2.03, 6.86, 12.87], [-4.8, 3.44, 12.87], [-0.91, 5.15, 13.78], [-3.25, 7.73, 13.97], [-4.39, 6.43, 14.81], [-2.1, 9.02, 14.81], [-4.95, 3.87, 15.49], [-1.88, 6.43, 15.49], [-0.74, 7.73, 16.33], [-3.42, 5.15, 16.52], [-1.95, 8.59, 17.43], [-4.54, 6.86, 17.43], [-4.37, 9.43, 18.22], [-2.12, 6.02, 18.22], [-3.25, 7.73, 19.13], [-0.91, 5.15, 19.33], [-7.07, 3.86, 20.16], [0.24, 6.44, 20.16], [-2.27, 6.44, 20.85], [-4.22, 9.01, 20.85], [-3.42, 5.15, 21.68], [-0.74, 7.73, 21.88], [0.39, 6.02, 22.79], [-7.23, 4.28, 22.79], [-2.05, 6.85, 23.56], [-4.8, 3.42, 23.57], [-5.92, 5.1, 24.46], [-3.33, 7.61, 24.7], [-4.33, 6.22, 25.39], [-2.01, 8.89, 25.51], [-4.9, 3.79, 26.22], [-1.97, 6.36, 26.21], [-0.75, 7.64, 26.92], [-3.41, 5.05, 27.14], [-1.72, 8.61, 28.29], [-5.1, 6.1, 27.9], [0.13, 4.06, 7.46], [-6.96, 6.26, 7.46], [1.42, 2.58, 8.46], [-5.93, 5.16, 8.49], [2.89, 3.91, 9.33], [-4.7, 6.4, 9.33], [-7.27, 6.46, 10.13], [0.43, 3.85, 10.13], [-8.44, 5.15, 10.91], [-5.75, 7.73, 11.14], [-4.63, 6.01, 12.02], [2.81, 4.29, 12.02], [-7.05, 6.86, 12.87], [-4.46, 8.59, 12.87], [-5.93, 5.15, 13.78], [1.43, 2.58, 13.97], [0.28, 1.28, 14.81], [2.57, 3.87, 14.81], [-4.61, 9.02, 15.49], [-6.9, 6.43, 15.49], [-5.75, 7.73, 16.33], [-8.44, 5.15, 16.52], [2.73, 3.44, 17.43], [0.13, 1.71, 17.43], [0.3, 4.28, 18.22], [-7.14, 6.02, 18.22], [1.43, 2.58, 19.13], [-5.93, 5.15, 19.33], [2.96, 3.86, 20.16], [-4.78, 6.44, 20.16], [-7.29, 6.44, 20.85], [0.45, 3.86, 20.85], [-8.44, 5.15, 21.68], [-5.75, 7.73, 21.88], [-4.63, 6.02, 22.79], [2.81, 4.28, 22.79], [-7.04, 6.85, 23.62], [-4.51, 8.59, 23.66], [4.07, 5.19, 24.51], [1.45, 2.51, 24.79], [0.33, 1.12, 25.53], [2.55, 3.92, 25.55], [-4.44, 8.66, 26.43], [-7.01, 6.54, 26.3], [-5.88, 7.79, 27.33], [-8.24, 4.95, 27.09], [2.4, 3.7, 28.14], [-0.32, 0.51, 27.96], [-4.89, 4.06, 7.46], [3.07, 6.26, 7.46], [-3.59, 2.58, 8.46], [4.11, 5.16, 8.49], [-2.13, 3.91, 9.33], [-0.03, 1.25, 9.33], [2.77, 6.46, 10.13], [-4.59, 3.85, 10.13], [1.6, 5.15, 10.91], [-1.08, 2.58, 11.14], [0.05, 0.86, 12.02], [-2.21, 4.29, 12.02], [-2.38, 1.71, 12.87], [0.22, 3.44, 12.87], [4.11, 5.15, 13.78], [-3.59, 2.58, 13.97], [0.63, 6.43, 14.81], [-2.44, 3.87, 14.81], [0.07, 3.87, 15.49], [-2.23, 1.28, 15.49], [-1.08, 2.58, 16.33], [1.6, 5.15, 16.52], [-2.29, 3.44, 17.43], [0.48, 6.86, 17.43], [-4.72, 4.28, 18.22], [2.9, 6.02, 18.22], [-3.59, 2.58, 19.13], [4.11, 5.15, 19.33], [-2.06, 3.86, 20.16], [-0.11, 1.29, 20.16], [2.75, 6.44, 20.85], [-4.57, 3.86, 20.85], [1.6, 5.15, 21.68], [-1.08, 2.58, 21.88], [0.04, 0.87, 22.79], [-2.21, 4.28, 22.79], [-2.38, 1.69, 23.56], [0.19, 3.41, 23.73], [-0.96, 5.15, 24.44], [-3.55, 2.59, 24.69], [0.52, 6.44, 25.51], [-2.48, 3.93, 25.39], [0.05, 3.68, 26.58], [-2.27, 1.29, 26.2], [-0.97, 2.3, 27.39], [1.5, 5.27, 27.07], [-2.61, 3.19, 27.91], [0.14, 6.6, 28.27], [-7.37, 4.32, 40.63], [-1.48, 7.07, 39.91], [-5.05, 3.64, 39.13], [-7.34, 4.33, 38.29], [-1.46, 7.08, 37.39], [-5.02, 3.64, 36.54], [-7.31, 4.33, 35.67], [-1.43, 7.08, 34.78], [-5.01, 3.65, 33.92], [-7.3, 4.34, 33.05], [-1.39, 7.1, 32.15], [-4.99, 3.65, 31.34], [-7.31, 4.33, 30.36], [-1.39, 7.07, 29.7], [-0.48, 2.26, 40.63], [-4.28, 10.16, 39.91], [-7.85, 6.73, 39.13], [-0.45, 2.27, 38.29], [-4.26, 10.17, 37.39], [-7.83, 6.73, 36.54], [-0.42, 2.27, 35.67], [-4.23, 10.17, 34.77], [-7.8, 6.74, 33.92], [-0.4, 2.28, 33.09], [-4.22, 10.18, 32.21], [-7.8, 6.7, 31.3], [-0.43, 2.34, 30.48], [-4.4, 10.36, 29.72], [-6.09, 8.45, 40.63], [-5.56, 6.04, 39.91], [-3.77, 7.76, 39.13], [-6.06, 8.45, 38.29], [-5.54, 6.05, 37.39], [-3.74, 7.76, 36.54], [-6.03, 8.45, 35.67], [-5.52, 6.05, 34.77], [-3.71, 7.76, 33.91], [-5.99, 8.45, 33.06], [-5.5, 6.03, 32.19], [-3.7, 7.79, 31.29], [-5.92, 8.42, 30.47], [-5.35, 6.07, 29.71], [-3.28, 5.35, 40.63], [-2.76, 2.95, 39.91], [-0.96, 4.67, 39.13], [-3.25, 5.36, 38.29], [-2.74, 2.96, 37.39], [-0.94, 4.67, 36.54], [-3.22, 5.36, 35.67], [-2.72, 2.96, 34.77], [-0.92, 4.68, 33.92], [-3.19, 5.38, 33.08], [-2.71, 2.96, 32.21], [-0.88, 4.67, 31.29], [-3.14, 5.39, 30.51], [-2.7, 3.05, 29.73], [0.8, 6.38, 40.63], [1.33, 3.98, 39.91], [3.12, 5.7, 39.13], [0.83, 6.39, 38.29], [1.35, 3.99, 37.39], [3.15, 5.7, 36.54], [0.86, 6.39, 35.67], [1.38, 3.99, 34.78], [3.17, 5.71, 33.93], [0.88, 6.38, 33.05], [1.41, 3.97, 32.21], [3.17, 5.7, 31.34], [0.89, 6.34, 30.4], [1.48, 3.81, 29.79]], "largest_force_eV_per_A": 0.228}, "notes_on_the_results": {"warnings": ["The joined cell has rearranged, moving an atom of O in LuNbO₄ by 1.3 Å, and another search could end elsewhere.", "Relaxation hadn't settled in the joined cell (0.23 eV/Å)."]}, "run_times": ["structure search with the learned potential PET-MAD and D3 (214 atoms): 333 s on 16 vCPUs (Intel Xeon).", "r²SCAN+rVV10 potentials and edges of a bulk crystal in our DFT code (12 atoms): 8 s on 16 vCPUs (AMD EPYC).", "HSE06 band edges of a bulk crystal in our DFT code (12 atoms): 42 s on 16 vCPUs (AMD EPYC).", "r²SCAN+rVV10 relaxation of a slab in our DFT code, 6 runs (144 to 214 atoms): 785 to 14,517 s each on 16 vCPUs (Intel Xeon).", "r²SCAN+rVV10 single point of a slab in our DFT code, 2 runs (214 atoms): 4,659 to 5,117 s each on 60 vCPUs (AMD EPYC).", "r²SCAN+rVV10 single point of a slab in our DFT code (144 atoms): 1,244 s on 16 vCPUs (Intel Xeon).", "r²SCAN+rVV10 relaxation of a slab in our DFT code, 2 runs (70 atoms): 101 s each on 16 vCPUs (Intel Xeon).", "r²SCAN+rVV10 single point of a slab in our DFT code, 2 runs (70 atoms): 56 to 74 s each on 16 vCPUs (AMD EPYC, Intel Xeon)."]}